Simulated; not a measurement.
{"solid": "Ni3N", "about": "A crystal that was tested as a rival to conductors in their atomic layer deposition. It may be unstable, or no solid at these temperatures. It was relaxed from a database's structure, with no shaking. No other forms were searched, so this needn't be the lowest or the usual one.", "method": "Plane-wave PAW DFT, with no Hubbard U or spin–orbit coupling. rev-vdW-DF2 made the structures, and the other functionals are single points on those. Each energy had a search for lower electronic states, and is extrapolated to no smearing. optB88-vdW is close kin to rev-vdW-DF2, so their agreement shows little, and RPBE has no dispersion, which leaves layered and molecular crystals strained or unbound. Every functional's thermal terms come from rev-vdW-DF2's harmonic phonons (by phonopy), at a fixed volume, with no electronic, magnetic or configurational entropy. Melting, sublimation and other changes of phase are ignored.", "lab_check": "This sort of solid hasn't been checked against measurements here.", "formation_in_eV_an_atom": {"from": "solid Ni and N₂ as an ideal gas at 1 bar", "static_energy": {"rev-vdW-DF2": -0.019, "r²SCAN+rVV10": -0.002, "optB88-vdW": -0.015, "RPBE": 0.128}, "agreement_on_that": "The methods do not agree on the sign, and range over 0.15 eV an atom, or 639% of their mean.", "enthalpy_at_298_K": {"rev-vdW-DF2": -0.02, "r²SCAN+rVV10": -0.002, "optB88-vdW": -0.016, "RPBE": 0.128}, "free_energy_at_200_°C": {"rev-vdW-DF2": 0.079, "r²SCAN+rVV10": 0.096, "optB88-vdW": 0.083, "RPBE": 0.226}, "free_energy_at_300_°C": {"rev-vdW-DF2": 0.099, "r²SCAN+rVV10": 0.116, "optB88-vdW": 0.103, "RPBE": 0.246}, "free_energy_at_400_°C": {"rev-vdW-DF2": 0.119, "r²SCAN+rVV10": 0.136, "optB88-vdW": 0.123, "RPBE": 0.266}}, "in_rev-vdW-DF2": {"space_group": "P6_322 (182)", "volume_in_Å³_an_atom": 9.77, "shortest_distances_in_Å": {"Ni–Ni": 2.619, "N–Ni": 1.875}, "structure": {"cell": {"a_Å": 4.594, "b_Å": 4.594, "c_Å": 4.276, "alpha": 90.0, "beta": 90.0, "gamma": 120.0}, "fractional_positions": "Ni 0.0000 0.6709 0.5000; Ni 0.0000 0.3291 0.0000; Ni 0.6709 0.6709 0.0000; Ni 0.6709 0.0000 0.5000; Ni 0.3291 0.3291 0.5000; Ni 0.3291 0.0000 0.0000; N 0.6667 0.3333 0.7500; N 0.3333 0.6667 0.2500"}, "phonons": {"atoms_in_the_supercell": 64, "highest_in_cm⁻¹_with_no_LO–TO_splitting": 612, "zero_point_energy_in_eV_an_atom": 0.052, "entropy_at_298_K_in_J/K_a_mole_of_formula_units": 97.5}}, "run_times": ["rev-vdW-DF2 relaxation of a crystal (8 atoms): 9 s on 16 vCPUs (AMD EPYC).", "rev-vdW-DF2 single point, with a search for lower electronic states (8 atoms): 14 s on 16 vCPUs (AMD EPYC).", "r²SCAN+rVV10 single point, with a search for lower electronic states (8 atoms): 32 s on 16 vCPUs (AMD EPYC).", "optB88-vdW single point, with a search for lower electronic states (8 atoms): 17 s on 16 vCPUs (AMD EPYC).", "RPBE single point, with a search for lower electronic states (8 atoms): 12 s on 16 vCPUs (AMD EPYC).", "rev-vdW-DF2 forces for phonopy's finite displacements, in the DFT code (64 atoms): 128 s on 16 vCPUs (AMD EPYC)."]}